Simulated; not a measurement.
{"series": "On bare β-Ga₂O₃(010), MF₄ hands one F to one Ga atom, while the rest of it bonds to an O atom", "what_changes": "the central atom M", "about": "These values are gathered from the members' own records, and the series may have further members that aren't given here. A pair of members is compared in the methods that have both. The methods disagree on it if two put it in opposite orders, each by more than any stated margin, and it's otherwise too close to tell if one is within that margin. Signs are counted likewise. A percentage is null where the mean size is within the margin. Agreement between methods doesn't show that they're right.", "quantities": [{"quantity": "the largest rise on the whole way from the reactants to the products, any desorption included, in eV", "methods_and_checks": ["A model of a step in thermal atomic layer etching. Materials and reagents are varied systematically, so this pair needn't be a known or workable etch. A star marks what is bound to the surface. Each gas is the one written molecule, though some would condense or form dimers, as those of Al and Ga do strongly. Plane-wave PAW DFT on slabs in the DFT code, with no zero-point terms. A learned potential proposed the structures, r²SCAN+rVV10 converged them, and any other method is a single point on those. This sort of step hasn't been checked against measurements on surfaces. RPBE has no dispersion term, so can put a state that dispersion binds, as it does a large adsorbed molecule, far too high. The methods' agreement is therefore also counted without it. A search with twice the effort and another seed led DFT to a highest saddle or a product over 0.1 eV lower in 8 of 28 repeated cases (by up to 1.19 eV), and to another sort of outcome in 3. On bare oxides alone, it found a lower one in 4 of 7. Products in which the halogen has also taken the site of one of the surface's O weren't sought, so the series leave out the few that turned up. "], "members": [{"member": "S", "note": "O* + SF₄ → O–SF₃* + F*. S goes to a bridging O that isn't bonded to that Ga atom. It's on the prepared surface, which can rebuild to a lower form. No saddle was found on its path. Its own record lists a doubt.", "r²SCAN+rVV10": 0.0}, {"member": "Si", "note": "O* + SiF₄ → O–SiF₃* + F*. Si goes to a bridging O of the same Ga atom. The Si–O bond is already made at the path's start, so its saddle is only a later part's, and an earlier one may lie higher. It's on the prepared surface, which can rebuild to a lower form. Its own record lists a doubt. In the adsorbed complex, from which the barrier counts, the gas is bonded to Ga105, Ga108, O118 and O119 and not to the reacting site. In r²SCAN+rVV10 0.13 eV of that value (45%) is its move from there to the path's start.", "r²SCAN+rVV10": 0.29, "HSE06-D3(BJ)": 0.31, "rev-vdW-DF2": 0.22, "RPBE": 0.12, "ωB97M-V": 0.27}, {"member": "Ti", "note": "O* + TiF₄ → O–TiF₃* + F*. Ti goes to a bridging O of the same Ga atom. The Ti–O bond is already made at the path's start, and its forming may have a barrier. It's on the prepared surface, which can rebuild to a lower form. Its path's highest saddle is another motion's."}]}, {"quantity": "the reaction energy, in eV", "methods_and_checks": ["A model of a step in thermal atomic layer etching. Materials and reagents are varied systematically, so this pair needn't be a known or workable etch. A star marks what is bound to the surface. Each gas is the one written molecule, though some would condense or form dimers, as those of Al and Ga do strongly. Plane-wave PAW DFT on slabs in the DFT code, with no zero-point terms. A learned potential proposed the structures, r²SCAN+rVV10 converged them, and any other method is a single point on those. This sort of step hasn't been checked against measurements on surfaces. RPBE has no dispersion term, so can put a state that dispersion binds, as it does a large adsorbed molecule, far too high. The methods' agreement is therefore also counted without it. A search with twice the effort and another seed led DFT to a highest saddle or a product over 0.1 eV lower in 8 of 28 repeated cases (by up to 1.19 eV), and to another sort of outcome in 3. On bare oxides alone, it found a lower one in 4 of 7. Products in which the halogen has also taken the site of one of the surface's O weren't sought, so the series leave out the few that turned up. "], "members": [{"member": "S", "note": "No reliable value was found."}, {"member": "Si", "note": "O* + SiF₄ → O–SiF₃* + F*. It's on the prepared surface, which can rebuild to a lower form. It's to the lowest product that was found, and not the path's own. Its own record lists a doubt.", "r²SCAN+rVV10": -2.64, "HSE06-D3(BJ)": -2.6, "rev-vdW-DF2": -2.15, "RPBE": -1.48, "ωB97M-V": -2.66}, {"member": "Ti", "note": "O* + TiF₄ → O–TiF₃* + F*. In its product 2 of the slab's own bonds to O have also parted. It's on the prepared surface, which can rebuild to a lower form. It's to the lowest product that was found, and not the path's own. Its own record lists a doubt.", "r²SCAN+rVV10": -3.97, "HSE06-D3(BJ)": -3.9, "rev-vdW-DF2": -3.23, "RPBE": -2.25, "ωB97M-V": -3.94}], "agreement": {"margin": 0.03, "all methods but RPBE": {"on_each_member's_sign": {"agree": 2, "disagree": 0}, "on_each_pair's_order": {"agree": 1, "disagree": 0}}, "all methods": {"on_each_member's_sign": {"agree": 2, "disagree": 0}, "on_each_pair's_order": {"agree": 1, "disagree": 0}}, "HSE06-D3(BJ) against r²SCAN+rVV10": {"on_each_member's_sign": {"agree": 2, "disagree": 0}, "on_each_pair's_order": {"agree": 1, "disagree": 0}, "mean_difference": 0.055, "mean_absolute_difference_as_percent_of_the_mean_size": 1.7, "mean_absolute_difference_in_changes_between_members_as_percent_of_their_mean_size": 2.3}, "rev-vdW-DF2 against r²SCAN+rVV10": {"on_each_member's_sign": {"agree": 2, "disagree": 0}, "on_each_pair's_order": {"agree": 1, "disagree": 0}, "mean_difference": 0.615, "mean_absolute_difference_as_percent_of_the_mean_size": 18.6, "mean_absolute_difference_in_changes_between_members_as_percent_of_their_mean_size": 18.8}, "ωB97M-V against r²SCAN+rVV10": {"on_each_member's_sign": {"agree": 2, "disagree": 0}, "on_each_pair's_order": {"agree": 1, "disagree": 0}, "mean_difference": 0.005, "mean_absolute_difference_as_percent_of_the_mean_size": 0.8, "mean_absolute_difference_in_changes_between_members_as_percent_of_their_mean_size": 3.8}, "RPBE against r²SCAN+rVV10": {"on_each_member's_sign": {"agree": 2, "disagree": 0}, "on_each_pair's_order": {"agree": 1, "disagree": 0}, "mean_difference": 1.44, "mean_absolute_difference_as_percent_of_the_mean_size": 43.6, "mean_absolute_difference_in_changes_between_members_as_percent_of_their_mean_size": 42.1}}}, {"quantity": "the adsorption energy, in eV", "methods_and_checks": ["A model of a step in thermal atomic layer etching. Materials and reagents are varied systematically, so this pair needn't be a known or workable etch. A star marks what is bound to the surface. Each gas is the one written molecule, though some would condense or form dimers, as those of Al and Ga do strongly. Plane-wave PAW DFT on slabs in the DFT code, with no zero-point terms. A learned potential proposed the structures, r²SCAN+rVV10 converged them, and any other method is a single point on those. This sort of step hasn't been checked against measurements on surfaces. RPBE has no dispersion term, so can put a state that dispersion binds, as it does a large adsorbed molecule, far too high. The methods' agreement is therefore also counted without it. A search with twice the effort and another seed led DFT to a highest saddle or a product over 0.1 eV lower in 8 of 28 repeated cases (by up to 1.19 eV), and to another sort of outcome in 3. On bare oxides alone, it found a lower one in 4 of 7. Products in which the halogen has also taken the site of one of the surface's O weren't sought, so the series leave out the few that turned up. "], "members": [{"member": "Si", "note": "O* + SiF₄ → O–SiF₃* + F*. The gas is bound as an adduct, by its Si to the surface's O. It's on the prepared surface, which can rebuild to a lower form. Its own record lists a doubt.", "r²SCAN+rVV10": -2.26, "HSE06-D3(BJ)": -2.15, "rev-vdW-DF2": -1.68, "RPBE": -0.57, "ωB97M-V": -2.25}, {"member": "Ti", "note": "O* + TiF₄ → O–TiF₃* + F*. The gas is bound as an adduct, by its Ti to the surface's O. A ligand has all but passed to the surface. It's on the prepared surface, which can rebuild to a lower form. Its own record lists a doubt.", "r²SCAN+rVV10": -3.16, "HSE06-D3(BJ)": -2.99, "rev-vdW-DF2": -2.46, "RPBE": -1.31, "ωB97M-V": -3.09}], "agreement": {"margin": 0.03, "all methods but RPBE": {"on_each_member's_sign": {"agree": 2, "disagree": 0}, "on_each_pair's_order": {"agree": 1, "disagree": 0}}, "all methods": {"on_each_member's_sign": {"agree": 2, "disagree": 0}, "on_each_pair's_order": {"agree": 1, "disagree": 0}}, "HSE06-D3(BJ) against r²SCAN+rVV10": {"on_each_member's_sign": {"agree": 2, "disagree": 0}, "on_each_pair's_order": {"agree": 1, "disagree": 0}, "mean_difference": 0.14, "mean_absolute_difference_as_percent_of_the_mean_size": 5.2, "mean_absolute_difference_in_changes_between_members_as_percent_of_their_mean_size": 6.7}, "rev-vdW-DF2 against r²SCAN+rVV10": {"on_each_member's_sign": {"agree": 2, "disagree": 0}, "on_each_pair's_order": {"agree": 1, "disagree": 0}, "mean_difference": 0.64, "mean_absolute_difference_as_percent_of_the_mean_size": 23.6, "mean_absolute_difference_in_changes_between_members_as_percent_of_their_mean_size": 13.3}, "ωB97M-V against r²SCAN+rVV10": {"on_each_member's_sign": {"agree": 2, "disagree": 0}, "on_each_pair's_order": {"agree": 1, "disagree": 0}, "mean_difference": 0.04, "mean_absolute_difference_as_percent_of_the_mean_size": 1.5, "mean_absolute_difference_in_changes_between_members_as_percent_of_their_mean_size": 6.7}, "RPBE against r²SCAN+rVV10": {"on_each_member's_sign": {"agree": 2, "disagree": 0}, "on_each_pair's_order": {"agree": 1, "disagree": 0}, "mean_difference": 1.77, "mean_absolute_difference_as_percent_of_the_mean_size": 65.3, "mean_absolute_difference_in_changes_between_members_as_percent_of_their_mean_size": 17.8}}}]}